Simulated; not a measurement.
{"formula": "Y(TeO3)Br", "space_group": "Pnma", "property": "orbital make-up of the electronic states", "method": {"name": "r²SCAN, with Löwdin's projections of the states", "program": "our DFT code", "known_error": "In our tests on 61 crystals, our DFT code and VASP agreed within 0.05 eV on a centre and 1 point on a share nine times in ten, but another choice of orbitals often changes a share by 10 to 60% of itself, and typically moves a centre by 0.1 eV, or by 0.3 for an early metal's d and 0.7 for a metal's p."}, "notes": ["Our DFT code projects the states on free atoms' orbitals, made orthogonal by Löwdin's method, and our own script averages over energy, so counts and shares are approximate.", "A shell's centre is the mean energy of the middle 80% of its filled states, over all its element's atoms, and its marks are the means around their 10% and 90% points. Its count includes its share of the bonds, so a formally empty shell has one too.", "What a shell has below the lowest energy that is counted, as in the 2s bands of N, O and F, is left out, so its count can be short.", "Energies are from the valence-band top, and states are counted down to −12 eV, or −17 for Te 5s. A shell may have gaps between its marks, so its centre is a mean and needn't be a level. Weight in a distant band can pull a mark far out, and the centre too.", "The shares of the highest filled and the lowest empty state are means over any states that are degenerate with them. Those within 0.3 eV can differ, since a flatter band nearby can outweigh that state.", "The rest of the states lies in shells that aren't named, such as most elements' outer s, or in no orbital, as between the atoms. Most metals' empty p shells aren't projected on, so their neighbours' counts and shares take in part of that weight.", "The d shell of Y is wide enough to take in part of the neighbours' states, so its weight in the filled states can be too high.", "These states are calculated without spin–orbit coupling, which would split Br 4p and Te 5p.", "The remaining notes are on the crystal's structure and ground state.", "The gap in r²SCAN is typically 20 to 30% too narrow, by our tests."], "structure": {"cell": {"a": 7.556, "b": 6.936, "c": 9.329}, "sites": [["Y", "4c", 0.0959, 0.25, 0.0257], ["Te", "4c", 0.193, 0.25, 0.6322], ["Br", "4c", 0.4424, 0.25, 0.1823], ["O", "4c", 0.2458, 0.25, 0.8261], ["O", "8d", 0.1393, 0.5664, 0.0688]], "relaxed_in": "r²SCAN", "starting_structure": "a guess, made by putting other elements into another crystal's structure, and relaxing or resizing it with learned potentials"}, "values": {"filled_shells": {"Y 4d": {"electrons_per_atom": 1.2, "centre_eV": -2.55, "lower_mark_eV": -4.9, "upper_mark_eV": -0.9}, "Te 5s": {"electrons_per_atom": 1.3, "centre_eV": -7.75, "lower_mark_eV": -9.3, "upper_mark_eV": -0.6}, "Te 5p": {"electrons_per_atom": 1.9, "centre_eV": -3.89, "lower_mark_eV": -4.8, "upper_mark_eV": -1.1}, "Br 4p": {"electrons_per_atom": 5.5, "centre_eV": -0.88, "lower_mark_eV": -2.2, "upper_mark_eV": -0.2}, "O 2p": {"electrons_per_atom": 5.0, "centre_eV": -2.31, "lower_mark_eV": -5.0, "upper_mark_eV": -0.7}}, "shares_within_0.3_eV_of_the_valence_band_top_percent": {"Br 4p": 54, "O 2p": 30, "Te 5s": 7, "Te 5p": 5, "Y 4d": 2, "the rest": 2}, "shares_within_0.3_eV_of_the_conduction_band_bottom_percent": {"Te 5p": 58, "O 2p": 17, "Y 4d": 8, "Br 4p": 1, "the rest": 15}, "shares_of_the_highest_filled_state_percent": {"Br 4p": 55, "O 2p": 30, "Te 5s": 7, "Te 5p": 5, "Y 4d": 1, "the rest": 2}, "shares_of_the_lowest_empty_state_percent": {"Te 5p": 58, "O 2p": 17, "Y 4d": 9, "the rest": 15}}, "ground_state": {"method": "r²SCAN", "program": "our DFT code", "energy_above_hull_meV_per_atom": 0, "magnetic_order": "none"}, "run_times": {"this_property": ["Our DFT code, r²SCAN single point with density of states (24 atoms, 48 k-points, 384-point k-mesh for the density of states): 78 s on 16 vCPUs (Intel Xeon)."]}}